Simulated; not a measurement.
{"formula": "MnRhAs6", "space_group": "C2/m", "property": "magnetic ground state among collinear orders", "method": {"name": "r²SCAN", "program": "dft", "known_error": "On metals of V to Ni other than oxides and halides in our tests, it told rightly whether a magnet has a net moment or is an antiferromagnet in 82 of 96, made strong magnets' net moments 14% too large on average, and gave moments to 13 of 22 that have no magnetic order. Its competing phases and elements may have used any of our builds. Put on one zero, their energies agreed within 0.13 meV per atom in nine of ten, but about one magnetic run in fifty ended in another state."}, "notes": ["The moments are spins alone, and a site's is that within a sphere whose radius is about 0.4 of its atom's shortest bond.", "A label such as As3 counts that element's sites, in the structure's order.", "Plain r²SCAN's moments in the antiferromagnetic metals that we tested were about right where the measured ones are large, but 1 to 2 μB too high where those are about 2 μB or less. Plain r²SCAN also gives moments, small or large, to many metals that have no magnetic order."], "caution": "Some of these results are doubtful; see the notes after them.", "structure": {"cell": {"a": 12.112, "b": 8.53, "c": 8.537, "beta": 135.14}, "sites": [["Mn", "4e", 0.25, 0.25, 0], ["Rh", "4f", 0.25, 0.25, 0.5], ["As", "4i", 0.1441, 0, 0.2976], ["As", "4i", 0.1459, 0, 0.9978], ["As", "8j", 0.0013, 0.3488, 0.3559], ["As", "8j", 0.1512, 0.3547, 0.1517]], "relaxed_in": "r²SCAN", "starting_structure": "a guess, made by putting other elements into another crystal's structure, and relaxing or resizing it with learned potentials"}, "values": {"magnetic_order": "antiferromagnetic", "kind_of_order_is_decided_in_this_method": true, "net_moment_μB_per_formula_unit": 0.0, "site_moments_μB": {"Mn": [2.97, -2.97], "As3": [0.06, -0.06], "As4": [0.06, -0.06]}, "list_of_orders": [{"order": "the ground state's order (spins opposed in all of the Mn–Mn pairs at 4.24 Å, all at 6.00 Å and all at 6.03 Å)", "energy_meV_per_magnetic_atom": -51}, {"order": "parallel spins", "energy_meV_per_magnetic_atom": 0}, {"order": "spins opposed in all of the Mn–Mn pairs at 4.24 Å, all at 6.00 Å and none at 6.03 Å", "energy_meV_per_magnetic_atom": 13.7}, {"order": "spins opposed in none of the Mn–Mn pairs at 4.24 Å, all at 6.00 Å and none at 6.03 Å", "energy_meV_per_magnetic_atom": 16.8}]}, "ground_state": {"method": "r²SCAN", "program": "dft", "energy_above_hull_meV_per_atom": 42}, "notes_on_the_results": {"notes": ["By their coarse meshes of k-points, the list's energies can be several meV off.", "Spins are opposed in all of the Mn–Mn pairs at 4.27 Å and in all at 6.02 Å. The spins form alternating (110) layers, 3.0 Å apart.", "This is the lowest state found from 14 collinear starts. The list's distances and energies, per Mn, are from rougher runs with fewer k-points, on the structure relaxed from parallel spins. With the two compared states relaxed and with the full k-points, this state lies 66 meV per Mn below parallel spins. The list leaves out further states, from +21 up."]}}